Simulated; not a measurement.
{"series": "Ordered monolayers: R = pentafluorophenyl; bare NiAl(110); 2.89 molecules per nm²", "what_changes": "the head", "about": "These values are gathered from the members' own records, and the series may have further members that aren't given here. A pair of members is compared in the methods that have both. The methods disagree on it if two put it in opposite orders, each by more than any stated margin, and it's otherwise too close to tell if one is within that margin. Signs are counted likewise. A percentage is null where the mean size is within the margin. Agreement between methods doesn't show that they're right.", "quantities": [{"quantity": "the energy of the equation, per molecule, in eV", "methods_and_checks": ["Plane-wave PAW DFT in VASP 6.6.1, at 0 K with no vibrations. rev-vdW-DF2 relaxed the structures, and r²SCAN+rVV10, optB88-vdW and BEEF-vdW are single points on those. These calculations missed our marks against measured monolayers, as their changes of work function are off by 69 to 87%, mostly too negative, and their energies are unchecked. A second, harder search of 55 random layers found a packing over 0.1 eV lower for 3 of them, by up to 0.3 eV (16%). It moved their changes of work function, which depend strongly on the packing, by about 0.14 eV (12%) on average, and by up to 1.6 eV."], "members": [{"member": "R–COOH → RCOO* + ½ H₂", "rev-vdW-DF2": -1.85, "r²SCAN+rVV10": -1.92, "optB88-vdW": -2.12, "BEEF-vdW": -1.69}, {"member": "R–PO(OH)₂ → RPO₃H* + ½ H₂", "rev-vdW-DF2": -2.51, "r²SCAN+rVV10": -2.57, "optB88-vdW": -2.86, "BEEF-vdW": -2.31}, {"member": "R–SH → RS* + ½ H₂", "rev-vdW-DF2": -1.38, "r²SCAN+rVV10": -1.56, "optB88-vdW": -1.47, "BEEF-vdW": -1.03}], "agreement": {"margin": 0.1, "all methods": {"on_each_member's_sign": {"agree": 3, "disagree": 0}, "on_each_pair's_order": {"agree": 3, "disagree": 0}}, "r²SCAN+rVV10 against rev-vdW-DF2": {"on_each_member's_sign": {"agree": 3, "disagree": 0}, "on_each_pair's_order": {"agree": 3, "disagree": 0}, "mean_difference": -0.103, "mean_absolute_difference_as_percent_of_the_mean_size": 5.4, "mean_absolute_difference_in_changes_between_members_as_percent_of_their_mean_size": 10.6}, "optB88-vdW against rev-vdW-DF2": {"on_each_member's_sign": {"agree": 3, "disagree": 0}, "on_each_pair's_order": {"agree": 3, "disagree": 0}, "mean_difference": -0.237, "mean_absolute_difference_as_percent_of_the_mean_size": 12.4, "mean_absolute_difference_in_changes_between_members_as_percent_of_their_mean_size": 23.0}, "BEEF-vdW against rev-vdW-DF2": {"on_each_member's_sign": {"agree": 3, "disagree": 0}, "on_each_pair's_order": {"agree": 3, "disagree": 0}, "mean_difference": 0.237, "mean_absolute_difference_as_percent_of_the_mean_size": 12.4, "mean_absolute_difference_in_changes_between_members_as_percent_of_their_mean_size": 16.8}}}, {"quantity": "the change of work function, in eV", "methods_and_checks": ["Plane-wave PAW DFT in VASP 6.6.1, at 0 K with no vibrations. rev-vdW-DF2 relaxed the structures, and r²SCAN+rVV10, optB88-vdW and BEEF-vdW are single points on those. These calculations missed our marks against measured monolayers, as their changes of work function are off by 69 to 87%, mostly too negative, and their energies are unchecked. A second, harder search of 55 random layers found a packing over 0.1 eV lower for 3 of them, by up to 0.3 eV (16%). It moved their changes of work function, which depend strongly on the packing, by about 0.14 eV (12%) on average, and by up to 1.6 eV."], "members": [{"member": "R–COOH → RCOO* + ½ H₂", "rev-vdW-DF2": -0.31, "r²SCAN+rVV10": -0.5, "optB88-vdW": -0.26, "BEEF-vdW": -0.21}, {"member": "R–PO(OH)₂ → RPO₃H* + ½ H₂", "rev-vdW-DF2": -0.4, "r²SCAN+rVV10": -0.51, "optB88-vdW": -0.38, "BEEF-vdW": -0.33}, {"member": "R–SH → RS* + ½ H₂", "rev-vdW-DF2": 0.07, "r²SCAN+rVV10": -0.08, "optB88-vdW": 0.11, "BEEF-vdW": 0.18}], "agreement": {"margin": 0.3, "all methods": {"on_each_member's_sign": {"agree": 1, "disagree": 0, "too_close_to_tell": 2}, "on_each_pair's_order": {"agree": 2, "disagree": 0, "too_close_to_tell": 1}}, "r²SCAN+rVV10 against rev-vdW-DF2": {"on_each_member's_sign": {"agree": 2, "disagree": 0, "too_close_to_tell": 1}, "on_each_pair's_order": {"agree": 2, "disagree": 0, "too_close_to_tell": 1}, "mean_difference": -0.15, "mean_absolute_difference_as_percent_of_the_mean_size": null, "mean_absolute_difference_in_changes_between_members_as_percent_of_their_mean_size": 17.0}, "optB88-vdW against rev-vdW-DF2": {"on_each_member's_sign": {"agree": 1, "disagree": 0, "too_close_to_tell": 2}, "on_each_pair's_order": {"agree": 2, "disagree": 0, "too_close_to_tell": 1}, "mean_difference": 0.0367, "mean_absolute_difference_as_percent_of_the_mean_size": null, "mean_absolute_difference_in_changes_between_members_as_percent_of_their_mean_size": 6.4}, "BEEF-vdW against rev-vdW-DF2": {"on_each_member's_sign": {"agree": 1, "disagree": 0, "too_close_to_tell": 2}, "on_each_pair's_order": {"agree": 2, "disagree": 0, "too_close_to_tell": 1}, "mean_difference": 0.0933, "mean_absolute_difference_as_percent_of_the_mean_size": null, "mean_absolute_difference_in_changes_between_members_as_percent_of_their_mean_size": 8.5}}}]}